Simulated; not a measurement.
{"formula": "Ba3Pd4Al7", "space_group": "C2/m", "property": "plasma frequency and Fermi velocity", "method": {"name": "r²SCAN", "program": "The DFT code and BoltzTraP2 26.3.1", "known_error": "In our tests on 28 metals, its plasma frequencies missed the measured ones by 13% in the median and were mostly too high, most of all in the magnets Fe and FeSn, at 1.7 and 2.6 times the measured."}, "notes": ["BoltzTraP2 interpolated the bands from 1352 irreducible k-points. The sums over the Fermi surface are at 300 K, without spin–orbit coupling. The plasma frequency is Drude's, unscreened. All electrons are taken to have one mean free path λ, which isn't calculated. Correlations that make electrons heavier are left out."], "caution": "The crystal's structure or ground state is in some doubt; see the notes after the results.", "values": {"plasma_frequency_eV": 3.23, "rms_fermi_velocity_1e5_m_per_s": 4.31, "resistivity_times_mean_free_path_1e-16_ohm_m2": 22.2, "lowest_plasma_frequency_eV": 2.03, "highest_plasma_frequency_eV": 4.29, "resistivity_times_mean_free_path_along_best_axis_1e-16_ohm_m2": 13.3, "resistivity_times_mean_free_path_along_worst_axis_1e-16_ohm_m2": 43.7}, "structure": {"cell": {"a": 16.859, "b": 4.387, "c": 11.257, "beta": 129.54}, "sites": [["Ba", "2a", 0, 0, 0], ["Ba", "4i", 0.2817, 0, 0.292], ["Pd", "4i", 0.1091, 0, 0.815], ["Pd", "4i", 0.3183, 0, 0.6018], ["Al", "2c", 0, 0, 0.5], ["Al", "4i", 0.1115, 0, 0.3999], ["Al", "4i", 0.3099, 0, 1.0144], ["Al", "4i", 0.5062, 0, 0.706]], "relaxed_in": "r²SCAN", "starting_structure": "a guess, made by putting other elements into a known structure and scaling its cell"}, "ground_state": {"method": "r²SCAN", "program": "dft", "energy_above_hull_meV_per_atom": 103, "magnetic_order": "none"}, "notes_on_the_results": {"notes": ["The plasma frequency is 4.29 eV along b, 2.96 at 18° from the normal to the bc plane and 2.03 at 18° from c, with a root mean square of 3.23. On their own k-mesh, these sums have 0.49 states per eV and atom at the Fermi level.", "The resistivity times λ is 13.3 × 10⁻¹⁶ Ω m² along b, 27.1 at 19° from [101] and 43.7 at 10° from [10−1], with a harmonic mean of 22.2.", "The remaining notes are on the crystal's structure and ground state.", "The crystal's relaxation moved far from the starting structure."]}, "run_times": {"this_property": ["r²SCAN single point with band energies, 8 runs (14 atoms, 135 k-points): from 12 s (bands at 85 k-points) to 35 s (bands at 320 k-points) on 16 vCPUs (AMD EPYC), summing to 3.6 min.", "BoltzTraP2, band interpolation and Boltzmann transport, 4 runs (14 atoms, 8 bands): from 3 s (85 irreducible k-points) to 10 s (1,352 irreducible k-points) on 4 vCPUs (AMD EPYC), summing to 22 s.", "Together these used 59 vCPU-minutes."]}}